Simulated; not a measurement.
{"series": "Ordered monolayers: R = undecyl; bare Cu(100); 5.26 molecules per nm²", "what_changes": "the head", "about": "These values are gathered from the members' own records, and the series may have further members that aren't given here. A pair of members is compared in the methods that have both. The methods disagree on it if two put it in opposite orders, each by more than any stated margin, and it's otherwise too close to tell if one is within that margin. Signs are counted likewise. A percentage is null where the mean size is within the margin. Agreement between methods doesn't show that they're right.", "quantities": [{"quantity": "the energy of the equation, per molecule, in eV", "methods_and_checks": ["Plane-wave PAW DFT in VASP 6.6.1, at 0 K with no vibrations. rev-vdW-DF2 relaxed the structures, and r²SCAN+rVV10, optB88-vdW and BEEF-vdW are single points on those. These calculations missed our marks against measured monolayers, as their changes of work function are off by 69 to 87%, mostly too negative, and their energies are unchecked. A second, harder search of 55 random layers found a packing over 0.1 eV lower for 3 of them, by up to 0.3 eV (16%). It moved their changes of work function, which depend strongly on the packing, by about 0.14 eV (12%) on average, and by up to 1.6 eV."], "members": [{"member": "R–COOH → RCOO* + ½ H₂", "rev-vdW-DF2": -1.78, "r²SCAN+rVV10": -2.07, "optB88-vdW": -2.29, "BEEF-vdW": -1.23}, {"member": "R–PO(OH)₂ → RPO₃H* + ½ H₂", "note": "A proton has passed between the cell's heads, which hold 0 and 2 acidic H, so the equation gives only their average form.", "rev-vdW-DF2": -2.55, "r²SCAN+rVV10": -2.87, "optB88-vdW": -3.07, "BEEF-vdW": -1.82}, {"member": "R–SH → RS* + ½ H₂", "rev-vdW-DF2": -2.28, "r²SCAN+rVV10": -2.55, "optB88-vdW": -2.63, "BEEF-vdW": -1.74}], "agreement": {"margin": 0.1, "all methods": {"on_each_member's_sign": {"agree": 3, "disagree": 0}, "on_each_pair's_order": {"agree": 2, "disagree": 0, "too_close_to_tell": 1}}, "r²SCAN+rVV10 against rev-vdW-DF2": {"on_each_member's_sign": {"agree": 3, "disagree": 0}, "on_each_pair's_order": {"agree": 3, "disagree": 0}, "mean_difference": -0.293, "mean_absolute_difference_as_percent_of_the_mean_size": 13.3, "mean_absolute_difference_in_changes_between_members_as_percent_of_their_mean_size": 6.5}, "optB88-vdW against rev-vdW-DF2": {"on_each_member's_sign": {"agree": 3, "disagree": 0}, "on_each_pair's_order": {"agree": 3, "disagree": 0}, "mean_difference": -0.46, "mean_absolute_difference_as_percent_of_the_mean_size": 20.9, "mean_absolute_difference_in_changes_between_members_as_percent_of_their_mean_size": 22.1}, "BEEF-vdW against rev-vdW-DF2": {"on_each_member's_sign": {"agree": 3, "disagree": 0}, "on_each_pair's_order": {"agree": 2, "disagree": 0, "too_close_to_tell": 1}, "mean_difference": 0.607, "mean_absolute_difference_as_percent_of_the_mean_size": 27.5, "mean_absolute_difference_in_changes_between_members_as_percent_of_their_mean_size": 24.7}}}, {"quantity": "the change of work function, in eV", "methods_and_checks": ["Plane-wave PAW DFT in VASP 6.6.1, at 0 K with no vibrations. rev-vdW-DF2 relaxed the structures, and r²SCAN+rVV10, optB88-vdW and BEEF-vdW are single points on those. These calculations missed our marks against measured monolayers, as their changes of work function are off by 69 to 87%, mostly too negative, and their energies are unchecked. A second, harder search of 55 random layers found a packing over 0.1 eV lower for 3 of them, by up to 0.3 eV (16%). It moved their changes of work function, which depend strongly on the packing, by about 0.14 eV (12%) on average, and by up to 1.6 eV."], "members": [{"member": "R–COOH → RCOO* + ½ H₂", "rev-vdW-DF2": -0.92, "r²SCAN+rVV10": -0.94, "optB88-vdW": -0.86, "BEEF-vdW": -0.72}, {"member": "R–PO(OH)₂ → RPO₃H* + ½ H₂", "note": "A proton has passed between the cell's heads, which hold 0 and 2 acidic H, so the equation gives only their average form.", "rev-vdW-DF2": -0.84, "r²SCAN+rVV10": -0.85, "optB88-vdW": -0.76, "BEEF-vdW": -0.67}, {"member": "R–SH → RS* + ½ H₂", "rev-vdW-DF2": -1.58, "r²SCAN+rVV10": -1.61, "optB88-vdW": -1.57, "BEEF-vdW": -1.4}], "agreement": {"margin": 0.3, "all methods": {"on_each_member's_sign": {"agree": 3, "disagree": 0}, "on_each_pair's_order": {"agree": 2, "disagree": 0, "too_close_to_tell": 1}}, "r²SCAN+rVV10 against rev-vdW-DF2": {"on_each_member's_sign": {"agree": 3, "disagree": 0}, "on_each_pair's_order": {"agree": 2, "disagree": 0, "too_close_to_tell": 1}, "mean_difference": -0.02, "mean_absolute_difference_as_percent_of_the_mean_size": 1.8, "mean_absolute_difference_in_changes_between_members_as_percent_of_their_mean_size": 2.7}, "optB88-vdW against rev-vdW-DF2": {"on_each_member's_sign": {"agree": 3, "disagree": 0}, "on_each_pair's_order": {"agree": 2, "disagree": 0, "too_close_to_tell": 1}, "mean_difference": 0.05, "mean_absolute_difference_as_percent_of_the_mean_size": 4.5, "mean_absolute_difference_in_changes_between_members_as_percent_of_their_mean_size": 9.5}, "BEEF-vdW against rev-vdW-DF2": {"on_each_member's_sign": {"agree": 3, "disagree": 0}, "on_each_pair's_order": {"agree": 2, "disagree": 0, "too_close_to_tell": 1}, "mean_difference": 0.183, "mean_absolute_difference_as_percent_of_the_mean_size": 16.5, "mean_absolute_difference_in_changes_between_members_as_percent_of_their_mean_size": 4.1}}}]}